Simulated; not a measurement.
{"reaction": "RhF6 + CH3 → RhF5 + CH3F", "what": "Abstraction in the gas: CH3 takes F from Rh.", "about": "One reaction of two uncharged molecules in the gas. The first is a precursor for atomic layer or chemical vapour deposition, a fragment of one or the product of its earlier exchanges, and the other a co-reactant, etchant, by-product or radical that it may meet. Such reactions run where doses overlap, and are only analogues of those on a surface. The reaction was listed by rule, so the same pair may react faster in another way, and its molecules may never have been made. Each is taken as a monomer, though some, such as BH3 and many of Al's, dimerise. Formulas show which atoms are joined, and no multiple bonds.", "method": {"program": "PySCF 2.15.1, in Gaussian basis sets with density fitting. Elements beyond Kr have scalar-relativistic core potentials, and lighter ones no relativity.", "search": "The learned potential OrbMol-v2 searched each molecule's shapes, conformers and spins. It sought the path from random guesses with the bonds half made, and by drawing the free molecules together, and followed each saddle down on both sides. Isomers of one complex are taken to interconvert freely.", "structures": "The lowest few forms of each molecule and the lowest path's saddles were relaxed in ωB97X-D3(BJ), in def2-TZVP with def2-SVP on C and H. So were that path's intermediates, and the reactants' complex and the deepest one where the potential binds them by over 34 kJ/mol, in one whole spin. That functional also gave the harmonic vibrations (by finite differences), the dipoles, the Mayer bond orders and the Hirshfeld charges, whose free atoms are spherical, spin-restricted Hartree–Fock ones.", "energies": "Single points on those structures in def2-TZVPD, with no counterpoise correction. ωB97M-V is the main method, and each molecule has the spin that is lowest in it. Open shells are unrestricted, and so is a singlet saddle, pair's complex or molecule with a partly filled d shell, where ωB97X-D3(BJ) finds that lower. Those states were tested for stability only in that functional, from which the others start. The d⁰ molecules of Cr, Ru and Os were tested too, unless a doubt says otherwise, but are taken as open shells only where all four functionals prefer that by 8 kJ/mol or more, since exact exchange favours it. Other singlet molecules are restricted and untested. r²SCAN has no exact exchange, and usually puts barriers too low. Spin–orbit coupling is left out, but for the levels of free O, OH and halogen atoms, which are from separate first-order PBE0 runs in our DFT code.", "CCSD(T)": "On restricted Hartree–Fock orbitals with a frozen core, in def2-TZVPP, plus MP2's change on going to def2-QZVPP. It isn't extrapolated to a complete basis. Transition metals' outer s and p shells, and the d shells of Ga to Br and In to I, are correlated in these valence bases with no counterpoise correction, which overbinds their saddles and complexes (by up to 26 kJ/mol, or 39%, in a few tests in MP2).", "thermal_terms": "Ideal gases at 1 bar, of rigid rotors with unscaled harmonic vibrations, each in one conformer. The entropy of modes under about 100 cm⁻¹ is damped by Grimme's formula. All the methods share these terms."}, "known_errors": ["Against measurements on small molecules, ωB97M-V missed three of our five marks. Its reaction enthalpies are off by 7 kJ/mol on average (8%) in 27 cases with no transition metal, which passed, and by 20 (24%) in 14 with one, which missed. Its 16 rates of abstraction are off threefold on average, which passed. Its 12 other rates are off twentyfold, and their changes between like cases by 106%, which missed. The worst are its only two of transition metals: Ti(NMe2)4 with NH3 is ten million times too slow, for no known reason, and Fe(CO)4 with H2, which changes spin, 20,000 times too fast. Its 20 activation energies are off by 7 kJ/mol (42%), which missed. In that order CCSD(T), which lacks that Ti case, is off by 6%, 16%, elevenfold, eightfold and 21%. Four more cases have no calculated rate. Nearly all the rates are of silanes and germanes, and none is of Mo, W, Ru, Rh or Ir, nor of an exchange between centres, a silylation, an addition to an oxo or a transfer of O.", "In 47 random cases with a rate, most of them small, a separate search from other random starts gave one over ten times higher in 1 (2%), by 300,000 times, and over ten times lower in 2.", "DFT refines only the potential's lowest saddle for a stage, unless that fails. "], "molecules": {"RhF6": {"spin": "quartet", "reacting_bonds": ["Rh–F 1.81 Å, order 0.90"], "charges_e": ["Rh +1.05"], "dipole_D": 0.0, "symmetry_number": 24}, "CH3": {"spin": "doublet", "dipole_D": 0.0, "symmetry_number": 6}, "RhF5": {"spin": "triplet", "other_spins_over_it_kJ_mol": {"singlet, as one determinant that mixes spins (⟨S²⟩ is 1.00 in ωB97M-V), so the pure spin's gap can be twice this": {"ωB97M-V": 26.6, "PW6B95-D3(BJ)": 23.0, "PBE0-D3(BJ)": 24.0, "r²SCAN-D4": 24.8}}, "charges_e": ["Rh +0.99"], "dipole_D": 1.13, "symmetry_number": 2}, "CH3F": {"spin": "singlet", "reacting_bonds": ["C–F 1.39 Å, order 0.86"], "charges_e": ["C -0.01"], "dipole_D": 1.96, "symmetry_number": 3}}, "reaction_enthalpy_at_298_K_kJ_mol": {"ωB97M-V": -316.1, "PW6B95-D3(BJ)": -294.3, "PBE0-D3(BJ)": -271.3, "r²SCAN-D4": -178.2, "CCSD(T)": -288.8, "range": "137.9 kJ/mol, 51% of their mean size", "signs": "agree"}, "of_which_zero_point_kJ_mol": 17.2, "reaction_entropy_at_298_K_J_mol_K": 32.8, "ωB97M-V_reaction_free_energy_at_1_bar_kJ_mol": {"100 °C": -328.1, "200 °C": -330.7, "300 °C": -332.9, "400 °C": -334.8}, "paths": [{"whole_spin": "triplet", "tries": 264, "path": "None was found, which doesn't show that the reaction is slow.", "lowest_complexes_found": [{"what": "the products' complex", "enthalpy_over_the_free_reactants_at_298_K_kJ_mol": {"ωB97M-V": -412.0, "PW6B95-D3(BJ)": -383.6, "PBE0-D3(BJ)": -357.6, "r²SCAN-D4": -279.1, "range": "132.9 kJ/mol, 37% of their mean size", "signs": "agree"}, "entropy_at_298_K_J_mol_K": -110.9, "parting": ["Rh–F 2.12 Å, order 0.27"], "forming": ["C–F 1.44 Å, order 0.71"], "charge_on_the_first_reactants_atoms_e": -0.27, "spin_on_them": 2.0}]}], "run_times": ["search over shapes, conformers and spins, with the learned potential OrbMol-v2, 4 runs (4 to 7 atoms): 13 to 36 s each on 4 vCPUs (AMD EPYC, Intel Xeon).", "ωB97X-D3(BJ) relaxations and vibrations, and single points in four functionals, in PySCF, 2 runs (6 to 7 atoms): 3,506 to 8,030 s each on 16 vCPUs (AMD EPYC, Intel Xeon).", "ωB97X-D3(BJ) relaxations and vibrations, and single points in four functionals, in PySCF, 2 runs (4 to 5 atoms): 17 to 24 s each on 4 vCPUs (AMD EPYC).", "search for a reaction's path, with the learned potential OrbMol-v2, 2 runs (11 atoms): 351 s each on 16 vCPUs (AMD EPYC).", "ωB97X-D3(BJ) relaxation of a complex, its vibrations, and single points in four functionals, in PySCF (11 atoms): 1,702 s on 8 vCPUs (AMD EPYC).", "CCSD(T) in a triple-zeta basis, and MP2 in that and a quadruple-zeta one, in PySCF, 2 runs (6 to 7 atoms): 3,492 to 4,445 s each on 16 vCPUs (AMD EPYC).", "CCSD(T) in a triple-zeta basis, and MP2 in that and a quadruple-zeta one, in PySCF, 2 runs (4 to 5 atoms): 11 to 18 s each on 4 vCPUs (AMD EPYC)."]}